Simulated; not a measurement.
{"series": "Diffusion of Cl in place of Co, with one Co vacancy, along grain boundaries of CoAl (CsCl type)", "what_changes": "the boundary", "about": "These values are gathered from the members' own records, and the series may have further members that aren't given here. A pair of members is compared in the methods that have both. The methods disagree on it if two put it in opposite orders, each by more than any stated margin, and it's otherwise too close to tell if one is within that margin. Signs are counted likewise. A percentage is null where the mean size is within the margin. Agreement between methods doesn't show that they're right.", "quantities": [{"quantity": "migration barrier in the easiest direction, in eV", "methods_and_checks": ["Each migration barrier counts from the lowest state in its own cell, so a boundary that binds the mover can have a higher one than the crystal and still carry more. A migration barrier leaves out the cost of forming the defect. Antisites weren't sought beside a guest, while one of the host's own defects stands for any small group that was found with that atom less or more. Too few measurements could be compared to pass or fail our migration barriers in conducting compounds. The mean error of r²SCAN was 1.56 eV for 3 loosely measured activation energies of guests in films of TiN (205% of their size, with all of ours too high). Such measurements disagree widely, and a film may have open gaps between its grains."], "members": [{"member": "Σ3 (112)[1-10] symmetric tilt boundary"}, {"member": "Σ5 (310)[001] symmetric tilt boundary"}, {"member": "Σ9 (221)[1-10] symmetric tilt boundary"}]}, {"quantity": "segregation energy of the lowest state, in eV (negative where it's bound)", "methods_and_checks": ["Each migration barrier counts from the lowest state in its own cell, so a boundary that binds the mover can have a higher one than the crystal and still carry more. A migration barrier leaves out the cost of forming the defect. Antisites weren't sought beside a guest, while one of the host's own defects stands for any small group that was found with that atom less or more. Too few measurements could be compared to pass or fail our migration barriers in conducting compounds. The mean error of r²SCAN was 1.56 eV for 3 loosely measured activation energies of guests in films of TiN (205% of their size, with all of ours too high). Such measurements disagree widely, and a film may have open gaps between its grains."], "members": [{"member": "Σ3 (112)[1-10] symmetric tilt boundary"}, {"member": "Σ5 (310)[001] symmetric tilt boundary"}, {"member": "Σ9 (221)[1-10] symmetric tilt boundary"}]}, {"quantity": "migration barrier in the easiest direction less the perfect crystal's, in eV", "methods_and_checks": ["Each migration barrier counts from the lowest state in its own cell, so a boundary that binds the mover can have a higher one than the crystal and still carry more. A migration barrier leaves out the cost of forming the defect. Antisites weren't sought beside a guest, while one of the host's own defects stands for any small group that was found with that atom less or more. Too few measurements could be compared to pass or fail our migration barriers in conducting compounds. The mean error of r²SCAN was 1.56 eV for 3 loosely measured activation energies of guests in films of TiN (205% of their size, with all of ours too high). Such measurements disagree widely, and a film may have open gaps between its grains."], "members": [{"member": "Σ3 (112)[1-10] symmetric tilt boundary"}, {"member": "Σ5 (310)[001] symmetric tilt boundary"}, {"member": "Σ9 (221)[1-10] symmetric tilt boundary"}]}, {"quantity": "activation energy of that mover's dilute flux in the easiest direction less the perfect crystal's, in eV (with the segregation energy counted)", "methods_and_checks": ["Each migration barrier counts from the lowest state in its own cell, so a boundary that binds the mover can have a higher one than the crystal and still carry more. A migration barrier leaves out the cost of forming the defect. Antisites weren't sought beside a guest, while one of the host's own defects stands for any small group that was found with that atom less or more. Too few measurements could be compared to pass or fail our migration barriers in conducting compounds. The mean error of r²SCAN was 1.56 eV for 3 loosely measured activation energies of guests in films of TiN (205% of their size, with all of ours too high). Such measurements disagree widely, and a film may have open gaps between its grains."], "members": [{"member": "Σ3 (112)[1-10] symmetric tilt boundary"}, {"member": "Σ5 (310)[001] symmetric tilt boundary"}, {"member": "Σ9 (221)[1-10] symmetric tilt boundary"}]}]}